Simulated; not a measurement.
{"formula": "BaZnCm2O5", "space_group": "I4/mcm", "property": "magnetic ground state among collinear orders", "method": {"name": "r²SCAN", "program": "dft", "known_error": "On compounds of Ce, Yb and the actinides in our tests, it told rightly whether a magnet has a net moment or is an antiferromagnet in 29 of 41, and gave moments to 30 of 43 that have no magnetic order."}, "notes": ["The moments are spins alone, and a site's is that within a sphere whose radius is about 0.4 of its atom's shortest bond.", "The values with spin–orbit coupling rest on a further run, with no atom moved and the spins started along c. All the others leave it out.", "Nearly all the compounds of Cm from which the hull is built are copies of like elements' compounds, so a missing competing phase is likelier than usual.", "The fillings of the 5f orbitals in these states weren't compared, so some of the difference between them may not be a coupling of the spins.", "The gap in r²SCAN is typically 20 to 30% too narrow, by our tests.", "With spin–orbit coupling a gap in r²SCAN is usually too narrow, so it needn't be nearer the real one than the gap without."], "caution": "Some of these results are doubtful; see the notes after them.", "values": {"magnetic_order": "antiferromagnetic", "kind_of_order_is_decided_in_this_method": true, "net_moment_μB_per_formula_unit": 0.0, "site_moments_μB": {"Cm": [6.31, -6.31]}, "with_spin_orbit": {"sizes_of_spin_moments_μB": {"Cm": 6.13}}, "without_it_on_the_same_k_points": {"sizes_of_spin_moments_μB": {"Cm": 6.31}}, "list_of_orders": [{"order": "the ground state's order (spins opposed in none of the Cm–Cm pairs at 3.30 Å, all at 3.51 Å, none at 4.97 Å, none at 5.95 Å, none at 6.20 Å and all at 6.23 Å)", "energy_meV_per_magnetic_atom": -20}, {"order": "spins opposed in none of the Cm–Cm pairs at 3.30 Å, all at 3.51 Å, none at 4.97 Å, all at 5.95 Å, none at 6.20 Å and none at 6.23 Å", "energy_meV_per_magnetic_atom": -20}, {"order": "spins opposed in all of the Cm–Cm pairs at 3.30 Å, half at 3.51 Å, all at 4.97 Å, all at 5.95 Å, all at 6.20 Å and half at 6.23 Å", "energy_meV_per_magnetic_atom": -12.4}, {"order": "spins opposed in all of the Cm–Cm pairs at 3.30 Å, half at 3.51 Å, all at 4.97 Å, none at 5.95 Å, all at 6.20 Å and half at 6.23 Å", "energy_meV_per_magnetic_atom": -12.4}, {"order": "parallel spins", "energy_meV_per_magnetic_atom": 0}]}, "structure": {"cell": {"a": 6.71, "c": 11.551}, "sites": [["Ba", "4a", 0, 0, 0.25], ["Zn", "4b", 0, 0.5, 0.25], ["Cm", "8h", 0.1739, 0.6739, 0], ["O", "4c", 0, 0, 0], ["O", "16l", 0.1458, 0.6458, 0.3688]], "relaxed_in": "r²SCAN", "starting_structure": "a guess, made by putting other elements into another crystal's structure, with its cell estimated from like compounds, by learned potentials and a fit to DFT's volumes"}, "ground_state": {"method": "r²SCAN", "program": "dft", "energy_above_hull_meV_per_atom": 0}, "notes_on_the_results": {"notes": ["By their coarse meshes of k-points, the list's energies can be several meV off.", "Spins are parallel out to 3.30 Å, and opposed in all of the Cm–Cm pairs at 3.51 Å and in none at 4.96 Å. The pairs that O bridges at over 140° are Cm–O–Cm at 4.96 Å (180°), all parallel.", "This is the lowest state found from ten collinear starts. The list's distances and energies, per Cm, are from rougher runs with fewer k-points, on the structure relaxed from parallel spins. With the two compared states relaxed and with the full k-points, this state lies 20 meV per Cm below parallel spins. The list leaves out further states, from −11.5 up."]}}